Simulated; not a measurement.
{"material": "amorphous Mg₆₄Si₃₆ oxide", "family": "silicate, aluminate and oxynitride glasses", "design": {"Al": 0, "Mg": 64, "Sr": 0, "La": 0, "Y": 0, "Sc": 0, "Ta": 0, "Ti": 0, "nitrogen": 0}, "nominal_atomic_percent": {"Mg": 27.12, "Si": 15.25, "O": 57.63}, "method": "One small cell of this glass, which a learned potential quenched from the melt. r²SCAN in the DFT code relaxed the atoms without spin, in a cell whose volume the potential had set, and HSE06 was run on the result. A gap lies between a cell's highest filled and lowest empty levels at Γ, so tail and defect states count. The formation energy is from the elements' crystals and O₂ and N₂ molecules, with no correction. The quench is many orders of magnitude faster than any real melt's, and the glass has no hydrogen or pores, so a deposited film may be denser or lighter. This composition may crystallise or unmix when it is really melted.", "check_against_measurements": "None of these values has been checked against measurements.", "atoms_in_the_cell": {"Mg": 21, "O": 45, "Si": 12}, "shows_crystalline_order": false, "formation_energy_ev_per_atom": -2.935, "r2scan_gap_ev": 4.265, "hse06_gap_ev": 5.368, "relaxation": {"converged": true, "steps": 5, "energy_change_ev": -0.05, "largest_force_left_ev_per_angstrom": 0.019}, "structure_from_the_learned_potential": {"cubic_cell_side_angstrom": 9.809, "positions_angstrom": {"Mg": [[5.316, 7.36, 2.684], [9.752, 1.891, 5.746], [7.278, 0.765, 8.212], [0.089, 7.015, 5.252], [7.964, 4.028, 9.75], [2.22, 9.437, 4.863], [8.107, 2.533, 3.129], [1.889, 2.007, 3.159], [1.423, 9.667, 0.392], [8.299, 4.63, 5.637], [6.18, 6.509, 6.478], [1.327, 5.434, 0.046], [3.027, 1.415, 7.468], [5.929, 2.779, 5.262], [9.632, 9.304, 3.291], [2.802, 6.439, 7.465], [4.375, 8.824, 0.524], [0.519, 4.83, 3.299], [3.89, 5.11, 4.175], [7.28, 9.767, 5.272], [7.282, 7.512, 0.361]], "O": [[0.223, 3.846, 9.788], [1.316, 7.945, 3.669], [6.398, 4.495, 6.412], [4.605, 4.572, 1.376], [6.17, 6.853, 4.522], [3.579, 9.743, 6.231], [0.727, 0.88, 4.302], [0.066, 3.112, 2.475], [6.244, 9.42, 6.919], [8.39, 8.286, 4.475], [1.305, 0.335, 8.292], [7.099, 3.61, 1.735], [7.095, 2.777, 8.389], [1.297, 5.991, 1.92], [1.692, 2.703, 6.464], [4.556, 7.421, 7.206], [8.076, 2.75, 5.066], [3.117, 5.121, 6.044], [8.895, 1.653, 0.407], [9.166, 8.264, 8.344], [4.242, 9.747, 8.669], [5.117, 9.228, 2.286], [8.625, 5.755, 3.959], [5.586, 4.823, 8.804], [3.306, 0.762, 3.598], [1.0, 8.426, 6.282], [4.989, 2.007, 2.013], [5.277, 7.003, 0.495], [1.683, 1.698, 1.113], [8.854, 0.493, 6.82], [5.874, 1.029, 4.35], [3.553, 6.703, 3.13], [0.864, 6.176, 8.099], [7.992, 0.664, 2.672], [5.371, 3.925, 3.763], [0.541, 4.903, 5.438], [8.344, 6.4, 6.676], [2.551, 8.283, 1.206], [4.742, 2.647, 7.117], [9.588, 9.089, 1.295], [7.193, 9.515, 0.123], [3.16, 5.689, 9.267], [2.309, 3.797, 4.016], [7.264, 7.258, 2.238], [8.244, 6.017, 9.305]], "Si": [[9.133, 6.636, 8.09], [8.311, 0.278, 1.143], [7.619, 7.006, 3.765], [0.357, 2.58, 0.938], [0.238, 9.308, 7.411], [4.618, 5.565, 0.082], [5.874, 3.625, 7.718], [1.94, 4.07, 5.626], [5.55, 3.522, 2.197], [2.182, 7.266, 2.438], [4.661, 9.067, 7.228], [4.83, 0.766, 3.116]]}}, "structure_relaxed_by_dft": {"cubic_cell_side_angstrom": 9.809, "positions_angstrom": {"Mg": [[5.307, 7.369, 2.692], [9.755, 1.904, 5.738], [7.3, 0.756, 8.226], [0.092, 7.022, 5.239], [7.938, 4.03, 9.75], [2.227, 9.435, 4.859], [8.075, 2.533, 3.122], [1.888, 1.994, 3.156], [1.411, 9.657, 0.378], [8.299, 4.638, 5.644], [6.187, 6.538, 6.471], [1.349, 5.402, 0.04], [3.045, 1.429, 7.439], [5.932, 2.791, 5.27], [9.629, 9.304, 3.288], [2.807, 6.43, 7.464], [4.392, 8.847, 0.533], [0.507, 4.827, 3.276], [3.877, 5.101, 4.141], [7.275, 9.776, 5.269], [7.288, 7.505, 0.382]], "O": [[0.2, 3.845, 9.79], [1.307, 7.938, 3.654], [6.396, 4.521, 6.442], [4.57, 4.603, 1.427], [6.17, 6.858, 4.523], [3.596, 9.735, 6.226], [0.724, 0.874, 4.311], [0.044, 3.096, 2.482], [6.252, 9.402, 6.926], [8.385, 8.286, 4.479], [1.325, 0.323, 8.275], [7.073, 3.627, 1.723], [7.138, 2.776, 8.351], [1.309, 5.984, 1.902], [1.707, 2.712, 6.45], [4.558, 7.421, 7.221], [8.074, 2.763, 5.07], [3.104, 5.131, 6.02], [8.869, 1.648, 0.407], [9.172, 8.278, 8.361], [4.25, 9.753, 8.666], [5.134, 9.233, 2.293], [8.623, 5.761, 3.962], [5.628, 4.763, 8.886], [3.303, 0.756, 3.588], [1.002, 8.414, 6.28], [4.981, 2.019, 2.018], [5.272, 7.0, 0.491], [1.658, 1.687, 1.115], [8.871, 0.499, 6.818], [5.868, 1.043, 4.357], [3.548, 6.715, 3.129], [0.863, 6.169, 8.103], [7.995, 0.656, 2.676], [5.382, 3.928, 3.772], [0.533, 4.894, 5.433], [8.361, 6.418, 6.673], [2.558, 8.288, 1.199], [4.773, 2.645, 7.122], [9.58, 9.078, 1.292], [7.185, 9.502, 0.13], [3.181, 5.653, 9.248], [2.299, 3.796, 4.001], [7.257, 7.253, 2.249], [8.231, 6.025, 9.292]], "Si": [[9.135, 6.652, 8.095], [8.307, 0.27, 1.146], [7.615, 7.009, 3.771], [0.328, 2.574, 0.942], [0.246, 9.302, 7.405], [4.625, 5.552, 0.098], [5.895, 3.624, 7.735], [1.937, 4.074, 5.608], [5.53, 3.534, 2.201], [2.179, 7.268, 2.426], [4.664, 9.068, 7.235], [4.835, 0.775, 3.117]]}}, "run_times": ["a learned potential's quench at 7 K/ps in LAMMPS, 4 melts to a run, 4 runs (399 to 401 atoms): 5,017 to 5,104 s each on 4 vCPUs (AMD EPYC).", "a learned potential's quench of 6 small cells in LAMMPS (80 atoms): 193 s on 4 vCPUs (AMD EPYC).", "r²SCAN relaxation, 6 runs (78 to 80 atoms): 12 to 76 s each on 16 vCPUs (AMD EPYC, Intel Xeon).", "r²SCAN single point, 6 runs (78 to 80 atoms): 5 to 23 s each on 16 vCPUs (AMD EPYC, Intel Xeon).", "HSE06 single point, 6 runs (78 to 80 atoms): 12 to 49 s each on 16 vCPUs (AMD EPYC, Intel Xeon)."]}